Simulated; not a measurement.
{"title": "Diffusion of Ge through IrSi, as an interstitial", "series": ["Ge in silicides, between the sites", "Guests in IrSi, between the sites"], "method": "Plane-wave PAW DFT in our DFT code, in a neutral periodic cell of the ideal crystal, of fixed size, at 0 K, with no zero-point energy or spin–orbit coupling. The learned potential PET-OMat-S 1.0 proposed starting structures, and gives none of the values. r²SCAN relaxed them with quicker settings: a 2×2×2 k-mesh, a smearing of 0.2 eV, coarser grids, larger cores for a host's late metals, and plane waves that fade out around 390 eV. r²SCAN's energies are single points at those structures, on a 6×6×5 mesh (interpolated from a coarser one) with that cutoff at 570 eV and a search for lower electronic and magnetic states, and are extrapolated from a smearing of 0.1 eV to none. PBEsol, RPBE and optB86b-vdW gave single points on the coarse mesh, with spin only where r²SCAN has moments and with those structures stretched to each one's own lattice, and take r²SCAN's correction for the mesh. As a second code, VASP repeated r²SCAN's single points on the coarse mesh, at 600 eV and with its own PAW datasets, and takes the same correction. It's left out where its run seems to have lost the guest's moment, or didn't converge.", "search": "The potential found 18 forms and tried 102 paths between them. r²SCAN then made 30 relaxations, screened the saddles that could matter by single points, and made 26 climbing-image elastic bands, from bent starts. No saddle's vibrations were calculated. The search lets the guest push out a host atom that stays near, but adds no other defect to the ideal crystal. This is diffusion through the perfect lattice, while in a real film grain boundaries are often much faster.", "definitions": "The migration barrier is the highest saddle of the lowest path found on which the guest can travel without end, over the defect's lowest form. The highest saddle over the guest's own element is the solution energy plus the barrier. The guest comes from diamond-cubic Ge. A relaxation volume is by how much the defect would swell the crystal at a fixed shape (which the bulk modulus also assumes), and directions are on the conventional cell's three axes.", "known_errors": "Interstitials' barriers in compounds haven't been checked against measurements. In tests, a final mesh 1.6 times as dense moved 9 barriers by 0.01 eV on average (0.4% of their size, and 0.03 eV at most), and 21 vacancies' formation energies by 0.03 eV on average (1.4% of their size, and 0.13 eV at most). Cells of twice the size moved 14 barriers by 0.09 eV on average (3.0% of their size, and 0.39 eV at most), and 12 vacancies' formation energies by 0.07 eV on average (2.3% of their size, and 0.29 eV at most). VASP in our DFT code's place moved 7 barriers by 0.01 eV on average (0.3% of their size, and 0.02 eV at most), and 4 vacancies' formation energies by 0.01 eV on average (0.3% of their size, and 0.02 eV at most). The search can miss a lower path or form. Of 53 routes that a test searched again, twice as hard and with other potentials, 4 ended with a saddle or a resting form over 0.1 eV lower, and 2 with one that much higher, by up to 23% of the barrier. ", "doubts": ["Some of these results are doubtful; see the notes after them."], "host": {"name": "IrSi", "structure": "MnP type", "space_group": "Pnma (62)", "r²SCAN lattice constants, Å": [5.54, 3.259, 6.265], "r²SCAN bulk modulus, GPa": 242, "supercell": "96 sites, at least 11.61 Å from their images", "formation energy, eV per atom": {"r²SCAN": -0.73, "PBEsol": -0.73, "RPBE": -0.66, "optB86b-vdW": -0.65, "r²SCAN in VASP": -0.73}, "r²SCAN mean Bader charges, e": {"Ir": -1.32, "Si": 1.32}, "r²SCAN chemical potentials, in eV from the pure elements'": {"Ir-rich": {"Ir": 0.0, "Si": -1.46}, "Si-rich": {"Ir": -1.46, "Si": 0.0}}}, "values": {"migration barrier, eV": {"r²SCAN": 1.06, "PBEsol": 1.01, "RPBE": 0.98, "optB86b-vdW": 0.96, "r²SCAN in VASP": 1.07}, "solution energy, eV": {"r²SCAN": 2.43, "PBEsol": 2.48, "RPBE": 2.33, "optB86b-vdW": 2.34, "r²SCAN in VASP": 2.44}, "highest saddle over the guest's own element, eV": {"r²SCAN": 3.49, "PBEsol": 3.49, "RPBE": 3.31, "optB86b-vdW": 3.29, "r²SCAN in VASP": 3.5}, "directions": "That barrier is for travel along [0 1 0] or any equivalent.", "migration barrier within the (1 0 0) plane or any equivalent, eV": {"r²SCAN": 1.61, "PBEsol": 1.52, "RPBE": 1.45, "optB86b-vdW": 1.46, "r²SCAN in VASP": 1.63}, "migration barrier in all three dimensions, eV": {"r²SCAN": 1.75, "PBEsol": 1.64, "RPBE": 1.55, "optB86b-vdW": 1.61, "r²SCAN in VASP": 1.76}, "with the guest never resting on a host atom's site": {"lowest such form over the lowest of all, eV": {"r²SCAN": 0.71, "PBEsol": 0.58, "RPBE": 0.6, "optB86b-vdW": 0.62, "r²SCAN in VASP": 0.72}, "migration barrier from that form, eV": {"r²SCAN": 1.27, "PBEsol": 1.24, "RPBE": 1.1, "optB86b-vdW": 1.05, "r²SCAN in VASP": 1.27}}, "agreement": "r²SCAN, PBEsol, RPBE and optB86b-vdW put the migration barrier from 0.96 to 1.06 eV, a spread of 9% of r²SCAN's value."}, "rates": {"about": "Each is log₁₀ of a rate in s⁻¹, as ν exp(−E/kT) with that functional's energy. ν is 5.6 THz, the frequency in a sine-shaped well of the limiting hop's r²SCAN height, length and mass. That leaves out the entropy and the number of equivalent hops, which can add two or more decades, and an error of 0.1 eV is 0.75 decades at 400 °C.", "one interstitial's passages over the highest saddle": {"100 °C": {"r²SCAN": -1.5, "PBEsol": -1.0, "RPBE": -0.5, "optB86b-vdW": -0.2}, "400 °C": {"r²SCAN": 4.8, "PBEsol": 5.2, "RPBE": 5.4, "optB86b-vdW": 5.6}, "800 °C": {"r²SCAN": 7.8, "PBEsol": 8.0, "RPBE": 8.1, "optB86b-vdW": 8.3}}}, "the lowest form, in r²SCAN": {"form": "The guest is on a site of Si, 0.22 Å from its centre. An atom of Si (2.4 Å from the guest) lies off the sites, 2.31 Å from an atom of Si.", "guest's nearest atoms' distances, Å": {"Ir": [2.41, 2.45, 2.55, 2.55, 2.84, 2.84], "Si": [2.42, 2.64, 2.64]}, "guest's Bader charge, e": 0.46, "guest's Bader volume, Å³": 12.4, "guest's moment, μB": 0.0, "relaxation volume, Å³": 17.2, "atoms around the guest (x y z from it, Å)": "Ir -0.93 0.00 2.23; Si 0.71 0.00 -2.31; Ir 1.91 0.00 1.54; Ir -0.83 1.78 -1.64; Ir -0.84 -1.77 -1.64; Si -1.93 -1.66 0.70; Si -1.93 1.66 0.70; Ir 1.92 -1.74 -1.15; Ir 1.92 1.74 -1.15; Si 0.16 -3.30 -0.12; Si 0.16 3.30 -0.11"}, "the highest saddle, in r²SCAN": {"on a hop in which": "an atom of Si moves 1.38 Å", "guest's nearest atoms' distances, Å": {"Si": [2.33, 2.35, 2.46, 2.47], "Ir": [2.44, 2.44, 2.48, 2.54, 2.55, 2.6]}, "guest's Bader charge, e": 0.32, "guest's Bader volume, Å³": 10.6, "guest's moment, μB": 0.0, "relaxation volume, Å³": 19.2, "atoms around the guest (x y z from it, Å)": "Si -0.07 -1.82 -1.45; Si 0.08 2.04 -1.17; Ir 1.10 -1.75 1.28; Ir 1.07 1.85 1.19; Si 2.46 0.05 0.08; Si -0.89 0.05 2.31; Ir -1.69 -1.67 0.70; Ir -1.71 1.73 0.73; Ir 0.94 0.12 -2.37; Ir -1.80 0.12 -1.88"}, "path": {"about": "Energies here are r²SCAN's with the quicker settings, over form A, which is the lowest with the final ones. These hops can be repeated without end, and each round advances the guest by 3.26 Å along [0 1 0] on average.", "forms": {"A": {"energy, eV": 0.0, "form": "The guest is on a site of Si, 0.22 Å from its centre. An atom of Si (2.4 Å from the guest) lies off the sites, 2.31 Å from an atom of Si."}, "B": {"energy, eV": 0.7, "form": "The guest lies off the sites, 1.36 Å from the nearest. Empty or shared site: Si (1.4 Å from the guest). An atom of Si (2.6 Å from the guest) lies off the sites, 2.25 Å from an atom of Ir."}, "C": {"energy, eV": 0.99, "form": "The guest lies off the sites, 1.92 Å from the nearest."}}, "hops": [{"from": "A", "to": "B", "in which": "the guest moves 1.28 Å", "top, eV": 0.74}, {"from": "B", "to": "C", "in which": "an atom of Si moves 1.38 Å", "top, eV": 1.04}, {"from": "C", "to": "B", "in which": "an atom of Si moves 1.38 Å", "top, eV": 1.04}, {"from": "B", "to": "A", "in which": "the guest moves 1.28 Å", "top, eV": 0.74}]}, "notes_on_the_results": {"doubts": ["With the quicker settings r²SCAN also found a structure 0.21 eV under the lowest interstitial, in which the defect has come apart or disordered the host. It isn't counted."]}, "run_times": ["r²SCAN relaxation of the perfect supercell, in our DFT code (96 atoms): 40 s on 16 vCPUs (AMD EPYC).", "r²SCAN single points at the full cutoff, on the fine mesh with a search for lower electronic states, and on the coarse mesh, in our DFT code, 10 runs (96 to 97 atoms): 28 to 37 s each on one H100.", "single points in PBEsol, RPBE, optB86b-vdW, in our DFT code, 2 runs (96 to 97 atoms): 12 to 46 s each on one H100.", "relaxations of a reference crystal or molecule in each functional, in our DFT code, 8 runs (1 to 8 atoms): 8 to 105 s each on 8 vCPUs (AMD EPYC, AMD EPYC 9755, Intel Xeon Platinum 8488C).", "a search for forms and paths with the learned potential PET-OMat-S 1.0, which only proposes structures, 2 runs (97 atoms): 1,017 to 1,243 s each on 8 vCPUs (AMD EPYC, Intel Xeon).", "a stretch of the search for the lowest path, which is many r²SCAN relaxations and elastic bands, in our DFT code (97 atoms): 469 s on one H100."]}